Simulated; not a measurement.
{"formula": "La3Y13O24", "space_group": "C2", "property": "lattice thermal conductivity", "of": {"temperature_K": 600}, "method": {"name": "the phonons' Boltzmann equation with three-phonon, four-phonon and isotope scattering, and wave-like tunnelling between branches, on forces from r²SCAN", "program": "The DFT code, phono3py 4.13 and FourPhonon 1.3, with our own scripts for the force constants", "known_error": "In our test of r²SCAN near 300 K on 44 crystals that are bonded in three dimensions, it lay typically 13% above single crystals' measured values and 50% above polycrystals', and one in ten was off by a factor of 2."}, "notes": ["La and Y are ordered here on sites with like surroundings, over which a real sample may mix them at random. The conductivity is the ordered model's. Scattering by disorder is left out, so the disordered alloy's may be several times lower, above all where it mixes unlike masses.", "The conductivity is a mean over directions, for the perfect lattice as it is at 0 K, whether or not that survives to this temperature.", "The force constants were fitted to the forces in 142 randomly displaced supercells, with Born charges found by perturbation theory with r²SCAN.", "The strongest bonds set the cubic forces' share, which says little of a loosely held atom.", "The carriers' medians are weighted by the heat that each mode carries, and that of the free path needn't be the product of the other two. These medians follow whichever modes still carry the heat, so more scattering can raise them.", "Branches are counted from the lowest at each wavevector.", "The phonons' mesh has 150 wavevectors, and a listed mode's share of the heat is that of all its equivalent wavevectors together. The modes nearest Γ also stand for the longer waves that the mesh misses, so their shares, and those of the lowest frequencies, depend on the mesh.", "Tunnelling between branches is in the conductivity, and is left out of the shares of the heat and of the medians.", "An element's sites are numbered in the order in which the structure lists them.", "Wavevectors q are in the reciprocal axes of the conventional cell.", "The remaining notes are on the crystal's structure and ground state.", "The gap in r²SCAN is typically 20 to 30% too narrow, by our tests."], "values": {"conductivity_W_per_m_K": 4.1, "conductivity_by_axis_W_per_m_K": {"a": 4.1, "b": 4.0, "c": 4.2}, "principal_conductivities_W_per_m_K": [4.0, 4.1, 4.3], "isotopically_pure_conductivity_W_per_m_K": 4.1, "conductivity_in_100_nm_grains_W_per_m_K": 2.9, "conductivity_by_axis_within_one_100_nm_grain_W_per_m_K": {"a": 2.9, "b": 2.7, "c": 2.9}, "frequency_below_which_heat_is_carried_in_100_nm_grains_cm-1": {"50%": 63, "90%": 144}, "percent_of_heat_by_the_lowest_three_branches_in_100_nm_grains": 71, "lattice_thermal_diffusivity_mm2_per_s": 1.6, "isochoric_heat_capacity_MJ_per_m3_K": 2.53, "heat_carriers": {"median_free_path_nm": 49, "median_speed_km_per_s": 3.2, "median_lifetime_ps": 13, "percent_of_heat_capacity_that_carries_half_the_heat": 0.36}, "frequency_below_which_heat_is_carried_cm-1": {"50%": 54, "90%": 112}, "percent_of_heat_by_frequency_cm-1": {"0 to 40": 31, "40 to 60": 25, "60 to 80": 24, "80 to 100": 8, "100 to 120": 3, "120 to 140": 2, "140 to 160": 1, "160 to 180": 1, "over 180": 4}, "percent_of_heat_by_branch": {"1": 29, "2": 25, "3": 26, "4": 3, "5": 2, "6": 1, "7 to 120": 13}, "modes_that_carry_the_most_heat": [{"branch": 3, "at": "q = (0, 1/5, 0)", "equivalent_wavevectors": 2, "frequency_cm-1": 39, "speed_km_per_s": 6.2, "lifetime_ps": 33, "percent_of_heat": 4.8}, {"branch": 3, "at": "q = (1/3, 0, −1/5)", "equivalent_wavevectors": 2, "frequency_cm-1": 48, "speed_km_per_s": 6.3, "lifetime_ps": 18, "percent_of_heat": 3.5}, {"branch": 3, "at": "q = (1/3, 1/5, −1/5)", "equivalent_wavevectors": 4, "frequency_cm-1": 62, "speed_km_per_s": 6.0, "lifetime_ps": 10, "percent_of_heat": 3.1}, {"branch": 3, "at": "q = (0, 0, 1/5)", "equivalent_wavevectors": 2, "frequency_cm-1": 57, "speed_km_per_s": 6.3, "lifetime_ps": 13, "percent_of_heat": 2.9}, {"branch": 1, "at": "q = (1/3, 0, −1/5)", "equivalent_wavevectors": 2, "frequency_cm-1": 23, "speed_km_per_s": 3.2, "lifetime_ps": 58, "percent_of_heat": 2.9}, {"branch": 3, "at": "q = (1/3, 0, 0)", "equivalent_wavevectors": 2, "frequency_cm-1": 65, "speed_km_per_s": 6.1, "lifetime_ps": 14, "percent_of_heat": 2.8}, {"branch": 3, "at": "q = (0, 1/5, 1/5)", "equivalent_wavevectors": 4, "frequency_cm-1": 70, "speed_km_per_s": 6.1, "lifetime_ps": 8.1, "percent_of_heat": 2.7}, {"branch": 1, "at": "q = (1/3, 1/5, −1/5)", "equivalent_wavevectors": 4, "frequency_cm-1": 31, "speed_km_per_s": 3.1, "lifetime_ps": 36, "percent_of_heat": 2.7}], "heat_capacity_weighted_anharmonic_linewidth_percent_of_frequency": 3.6, "cubic_forces_at_classical_thermal_displacements_percent_of_harmonic": 21, "four_phonon_percent_of_heat_carrying_phonons_scattering": 4, "tunnelling_percent_of_conductivity": 20}, "structure": {"cell": {"a": 15.157, "b": 10.759, "c": 10.746, "beta": 134.78}, "sites": [["La", "2a", 0, 0, 0], ["La", "4c", 0.2199, 0.5264, 0.9707], ["Y", "2a", 0, 0.4899, 0], ["Y", "2b", 0, 0.0599, 0.5], ["Y", "2b", 0, 0.5624, 0.5], ["Y", "4c", 0.0048, 0.7742, 0.2538], ["Y", "4c", 0.0065, 0.2806, 0.2618], ["Y", "4c", 0.2191, 0.0282, 0.4716], ["Y", "4c", 0.2476, 0.7792, 0.7123], ["Y", "4c", 0.2492, 0.2751, 0.7792], ["O", "4c", 0.0971, 0.406, 0.7005], ["O", "4c", 0.0968, 0.6467, 0.9926], ["O", "4c", 0.098, 0.9076, 0.4873], ["O", "4c", 0.1056, 0.153, 0.2232], ["O", "4c", 0.1229, 0.1422, 0.771], ["O", "4c", 0.1275, 0.9043, 0.9759], ["O", "4c", 0.1298, 0.636, 0.478], ["O", "4c", 0.131, 0.4204, 0.2822], ["O", "4c", 0.1329, 0.3649, 0.0162], ["O", "4c", 0.134, 0.6855, 0.7497], ["O", "4c", 0.1421, 0.1761, 0.5242], ["O", "4c", 0.1487, 0.8749, 0.2736]], "relaxed_in": "r²SCAN", "starting_structure": "a guess, made by putting other elements into another crystal's structure, and relaxing or resizing it with learned potentials"}, "ground_state": {"method": "r²SCAN", "program": "dft", "energy_above_hull_meV_per_atom": 17, "magnetic_order": "none"}, "notes_on_the_results": {"notes": ["The direction of the lowest principal value lies along b.", "The conductivity would be 4% higher without four-phonon scattering, and unchanged in the relaxation-time approximation.", "Our own correction for the longest sound waves, which phono3py's mesh samples poorly, gives 16% of the conductivity.", "The grains' walls are taken to scatter every phonon. The conductivity in grains includes 0.80 W/(m K) of tunnelling, which was calculated again with the walls' scattering added to the modes' widths. The values by axis within one grain include tunnelling.", "Tunnelling isn't calculated again for the mean values without four-phonon scattering and with one isotope of each element, but is held at 0.80 W/(m K).", "By the fitted force constants, the lowest optical mode at Γ is 91 cm⁻¹, with 67% of its kinetic energy on La (65% on La2) and 27% on Y; and the lowest mode of the waves that double the cell, at q = (0, 0, 1/2), is 62 cm⁻¹, moving the atoms mostly along a, with 48% of its kinetic energy on La (32% on La2 and 16% on La1), 39% on Y and 13% on O. A mode can be low because its atoms are heavy, so these shares needn't show which atom is held most loosely.", "A separate calculation of its harmonic spectrum, by frozen waves, found no imaginary mode at its own wavevectors."]}, "run_times": {"this_property": ["Drawing of randomly displaced supercells: 16 s on 4 vCPUs (Intel Xeon).", "r²SCAN single point, 146 runs: from 9 s (120 atoms, 2 k-points) to 76 s (200 atoms, 4 k-points) on 16 vCPUs, summing to 68 min.", "r²SCAN DFPT permittivity and Born charges with their ground state (40 atoms, 24 k-points, further k-points of its own for the field's response): 36 s on 16 vCPUs (AMD EPYC).", "phono3py and FourPhonon, phonon Boltzmann transport with three-phonon scattering and randomly sampled four-phonon processes, after a fit of force constants to given forces (40 atoms, 150 three-phonon q-points): 54 min on 16 vCPUs (Intel Xeon).", "Together these used 32 vCPU-hours."]}}